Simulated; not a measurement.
{"series": "Selective deposition: each precursor on a layer of triazole [1,2,4-triazole] on bare Cu(111)", "what_changes": "the precursor", "about": "These values are gathered from the members' own records, and the series may have further members that aren't given here. A pair of members is compared in the methods that have both. The methods disagree on it if two put it in opposite orders, each by more than any stated margin, and it's otherwise too close to tell if one is within that margin. Signs are counted likewise. A percentage is null where the mean size is within the margin. Agreement between methods doesn't show that they're right.", "quantities": [{"quantity": "the whole precursor's adsorption energy on the full layer, in eV", "methods_and_checks": ["Plane-wave PAW DFT on slabs in the DFT code. Learned potentials proposed the structures, r²SCAN+rVV10 converged them, and any other method is a single point on those. Energies have no zero-point terms. Each member has the fastest of its searched reactions, by transition-state theory at 250 °C and 10 Pa, so the sort can change along the series. A product can fall back until its by-product leaves, or until a further step uses it up, which is assumed to take a second. An H atom that splits off an arriving molecule on a metal is assumed not to return. The layer is one packing in a small periodic cell, on an ideal slab, and a missing molecule repeats in every cell. A real layer has a range of gaps, and boundaries and dirt, and can spread aside to make room. A co-reactant can also change it, as by hydrolysing a silane's remaining ligands. So these numbers don't say whether a real film grows. No barrier in a layer has been checked against a measurement. Forty cases on layers were searched again, from another seed and with twice the effort. In r²SCAN+rVV10, 76 bound states moved by 0.06 eV on average (5% of the binding), and three were lower by 0.2 to 0.9 eV. 126 reactions' tops moved by 0.15 eV (13% of their mean distance from the gas's level): 12 were lower by 0.2 to 1.3 eV, and 14 higher by 0.2 to 1.0. So the fastest rate at 250 °C moved over a hundredfold on 17 of 75 faces. Both searches share their potentials and their rules for sites, and can miss the same path. These are calculated steps on ideal slabs, and no forecast of whether or where a film grows, even where the methods agree. A rule that we built on such steps called 22 of 50 published cases of selective deposition rightly (44%), where always saying “no selectivity” gets 25."], "members": [{"member": "Hf(NMe₂)₄ [tetrakis(dimethylamido)hafnium]", "rev-vdW-DF2": -1.78, "optB88-vdW": -2.2}, {"member": "HfCl₄ [hafnium tetrachloride]", "r²SCAN+rVV10": -1.67, "rev-vdW-DF2": -1.48, "optB88-vdW": -1.7}, {"member": "HfCp(NMe₂)₃ [(cyclopentadienyl)tris(dimethylamido)hafnium]", "r²SCAN+rVV10": -1.32, "rev-vdW-DF2": -1.19, "optB88-vdW": -1.56}, {"member": "Ru(tmm)(CO)₃ [tricarbonyl(trimethylenemethane)ruthenium]", "r²SCAN+rVV10": -0.46, "rev-vdW-DF2": -0.41, "optB88-vdW": -0.58}, {"member": "RuO₄ [ruthenium tetroxide]", "note": "It binds more strongly beyond a barrier to its entry.", "r²SCAN+rVV10": -0.48, "rev-vdW-DF2": -0.41, "optB88-vdW": -0.54}]}, {"quantity": "the energy of the fastest reaction's top on the full layer, from the reactants, in eV", "methods_and_checks": ["Plane-wave PAW DFT on slabs in the DFT code. Learned potentials proposed the structures, r²SCAN+rVV10 converged them, and any other method is a single point on those. Energies have no zero-point terms. Each member has the fastest of its searched reactions, by transition-state theory at 250 °C and 10 Pa, so the sort can change along the series. A product can fall back until its by-product leaves, or until a further step uses it up, which is assumed to take a second. An H atom that splits off an arriving molecule on a metal is assumed not to return. The layer is one packing in a small periodic cell, on an ideal slab, and a missing molecule repeats in every cell. A real layer has a range of gaps, and boundaries and dirt, and can spread aside to make room. A co-reactant can also change it, as by hydrolysing a silane's remaining ligands. So these numbers don't say whether a real film grows. No barrier in a layer has been checked against a measurement. Forty cases on layers were searched again, from another seed and with twice the effort. In r²SCAN+rVV10, 76 bound states moved by 0.06 eV on average (5% of the binding), and three were lower by 0.2 to 0.9 eV. 126 reactions' tops moved by 0.15 eV (13% of their mean distance from the gas's level): 12 were lower by 0.2 to 1.3 eV, and 14 higher by 0.2 to 1.0. So the fastest rate at 250 °C moved over a hundredfold on 17 of 75 faces. Both searches share their potentials and their rules for sites, and can miss the same path. These are calculated steps on ideal slabs, and no forecast of whether or where a film grows, even where the methods agree. A rule that we built on such steps called 22 of 50 published cases of selective deposition rightly (44%), where always saying “no selectivity” gets 25."], "members": [{"member": "Hf(NMe₂)₄ [tetrakis(dimethylamido)hafnium]", "note": "Hf(NMe₂)₄ → C₈H₂₃HfN₄* + H*, by C–H scission. Somewhere on its path inhibitors have moved across the face, with no barrier calculated for that.", "r²SCAN+rVV10": -0.65, "rev-vdW-DF2": -0.41, "optB88-vdW": -0.8}, {"member": "HfCl₄ [hafnium tetrachloride]", "note": "HfCl₄ → HfCl₃* + Cl*. Its top is a constrained structure, and no saddle. Somewhere on its path inhibitors have moved across the face, with no barrier calculated for that.", "r²SCAN+rVV10": -1.39, "rev-vdW-DF2": -1.05, "optB88-vdW": -1.28}, {"member": "HfCp(NMe₂)₃ [(cyclopentadienyl)tris(dimethylamido)hafnium]", "note": "HfCp(NMe₂)₃ → C₁₁H₂₂HfN₃* + H*, by C–H scission. Somewhere on its path inhibitors have moved across the face, with no barrier calculated for that.", "r²SCAN+rVV10": -0.01, "rev-vdW-DF2": 0.22, "optB88-vdW": -0.15}, {"member": "Ru(tmm)(CO)₃ [tricarbonyl(trimethylenemethane)ruthenium]", "note": "[C₂H₂N₃]* + Ru(tmm)(CO)₃ → [C₂H₂N₃]Ru(tmm)(CO)₂* + CO, where the inhibitor's group is in square brackets.", "r²SCAN+rVV10": 0.93, "rev-vdW-DF2": 0.9, "optB88-vdW": 0.58}, {"member": "RuO₄ [ruthenium tetroxide]", "note": "RuO₄ → RuO₄*, between the inhibitors. Its top is a constrained structure, and no saddle. Somewhere on its path inhibitors have moved across the face, with no barrier calculated for that.", "r²SCAN+rVV10": -0.27, "rev-vdW-DF2": 0.03, "optB88-vdW": -0.17}]}, {"quantity": "the whole precursor's adsorption energy on the layer with one molecule missing, in eV", "methods_and_checks": ["Plane-wave PAW DFT on slabs in the DFT code. Learned potentials proposed the structures, r²SCAN+rVV10 converged them, and any other method is a single point on those. Energies have no zero-point terms. Each member has the fastest of its searched reactions, by transition-state theory at 250 °C and 10 Pa, so the sort can change along the series. A product can fall back until its by-product leaves, or until a further step uses it up, which is assumed to take a second. An H atom that splits off an arriving molecule on a metal is assumed not to return. The layer is one packing in a small periodic cell, on an ideal slab, and a missing molecule repeats in every cell. A real layer has a range of gaps, and boundaries and dirt, and can spread aside to make room. A co-reactant can also change it, as by hydrolysing a silane's remaining ligands. So these numbers don't say whether a real film grows. No barrier in a layer has been checked against a measurement. Forty cases on layers were searched again, from another seed and with twice the effort. In r²SCAN+rVV10, 76 bound states moved by 0.06 eV on average (5% of the binding), and three were lower by 0.2 to 0.9 eV. 126 reactions' tops moved by 0.15 eV (13% of their mean distance from the gas's level): 12 were lower by 0.2 to 1.3 eV, and 14 higher by 0.2 to 1.0. So the fastest rate at 250 °C moved over a hundredfold on 17 of 75 faces. Both searches share their potentials and their rules for sites, and can miss the same path. These are calculated steps on ideal slabs, and no forecast of whether or where a film grows, even where the methods agree. A rule that we built on such steps called 22 of 50 published cases of selective deposition rightly (44%), where always saying “no selectivity” gets 25."], "members": [{"member": "Hf(NMe₂)₄ [tetrakis(dimethylamido)hafnium]", "note": "The full layer's own pose binds less well without the missing molecule.", "r²SCAN+rVV10": -1.58, "rev-vdW-DF2": -1.24, "optB88-vdW": -1.66}, {"member": "HfCl₄ [hafnium tetrachloride]", "r²SCAN+rVV10": -1.92, "rev-vdW-DF2": -1.46, "optB88-vdW": -1.69}, {"member": "HfCp(NMe₂)₃ [(cyclopentadienyl)tris(dimethylamido)hafnium]", "r²SCAN+rVV10": -1.25, "rev-vdW-DF2": -1.13, "optB88-vdW": -1.46}, {"member": "Ru(tmm)(CO)₃ [tricarbonyl(trimethylenemethane)ruthenium]", "r²SCAN+rVV10": -0.61, "rev-vdW-DF2": -0.43, "optB88-vdW": -0.72}, {"member": "RuO₄ [ruthenium tetroxide]", "r²SCAN+rVV10": -3.45, "rev-vdW-DF2": -2.28, "optB88-vdW": -2.47}]}, {"quantity": "the energy of the fastest reaction's top on the layer with one molecule missing, from the reactants, in eV", "methods_and_checks": ["Plane-wave PAW DFT on slabs in the DFT code. Learned potentials proposed the structures, r²SCAN+rVV10 converged them, and any other method is a single point on those. Energies have no zero-point terms. Each member has the fastest of its searched reactions, by transition-state theory at 250 °C and 10 Pa, so the sort can change along the series. A product can fall back until its by-product leaves, or until a further step uses it up, which is assumed to take a second. An H atom that splits off an arriving molecule on a metal is assumed not to return. The layer is one packing in a small periodic cell, on an ideal slab, and a missing molecule repeats in every cell. A real layer has a range of gaps, and boundaries and dirt, and can spread aside to make room. A co-reactant can also change it, as by hydrolysing a silane's remaining ligands. So these numbers don't say whether a real film grows. No barrier in a layer has been checked against a measurement. Forty cases on layers were searched again, from another seed and with twice the effort. In r²SCAN+rVV10, 76 bound states moved by 0.06 eV on average (5% of the binding), and three were lower by 0.2 to 0.9 eV. 126 reactions' tops moved by 0.15 eV (13% of their mean distance from the gas's level): 12 were lower by 0.2 to 1.3 eV, and 14 higher by 0.2 to 1.0. So the fastest rate at 250 °C moved over a hundredfold on 17 of 75 faces. Both searches share their potentials and their rules for sites, and can miss the same path. These are calculated steps on ideal slabs, and no forecast of whether or where a film grows, even where the methods agree. A rule that we built on such steps called 22 of 50 published cases of selective deposition rightly (44%), where always saying “no selectivity” gets 25."], "members": [{"member": "Hf(NMe₂)₄ [tetrakis(dimethylamido)hafnium]", "note": "Hf(NMe₂)₄ → C₈H₂₃HfN₄* + H*, by C–H scission. Somewhere on its path inhibitors have moved across the face, with no barrier calculated for that.", "r²SCAN+rVV10": -1.05, "rev-vdW-DF2": -0.71, "optB88-vdW": -1.09}, {"member": "HfCl₄ [hafnium tetrachloride]", "note": "HfCl₄ → HfCl₃* + Cl*. Somewhere on its path inhibitors have moved across the face, with no barrier calculated for that.", "r²SCAN+rVV10": -1.69, "rev-vdW-DF2": -1.3, "optB88-vdW": -1.52}, {"member": "HfCp(NMe₂)₃ [(cyclopentadienyl)tris(dimethylamido)hafnium]", "note": "HfCp(NMe₂)₃ → C₁₁H₂₂HfN₃* + H*, by C–H scission. Somewhere on its path inhibitors have moved across the face, with no barrier calculated for that.", "r²SCAN+rVV10": -0.75, "rev-vdW-DF2": -0.35, "optB88-vdW": -0.68}, {"member": "Ru(tmm)(CO)₃ [tricarbonyl(trimethylenemethane)ruthenium]", "note": "[C₂H₂N₃]* + Ru(tmm)(CO)₃ → [C₂H₂N₃]Ru(tmm)(CO)₂* + CO, where the inhibitor's group is in square brackets. Its top is a constrained structure, and no saddle.", "r²SCAN+rVV10": 1.06, "rev-vdW-DF2": 1.07, "optB88-vdW": 0.8}, {"member": "RuO₄ [ruthenium tetroxide]", "note": "RuO₄ → RuO₃* + O*. Somewhere on its path inhibitors have moved across the face, with no barrier calculated for that.", "r²SCAN+rVV10": -2.73, "rev-vdW-DF2": -1.27, "optB88-vdW": -1.39}]}]}